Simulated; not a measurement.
{"formula": "K2ThF7", "space_group": "C2/c", "property": "Bader charges", "method": {"name": "r²SCAN, with Bader's analysis of the density", "program": "our DFT code", "known_error": "In our tests on over 100 crystals, our DFT code's and VASP's mean charges of an element differed by 0.01 e in the median, and by about 0.3 e at most, in perchlorates, where our DFT code's match a calculation with all the electrons."}, "notes": ["Sites are numbered by element in the order of the structure's list, and are given only where an element's atoms differ by 0.05 e or more.", "A Bader charge is not an oxidation state: in a salt it's usually smaller, and in an alloy it also counts how the atoms share the space.", "Our own script averages the atoms' charges, and gives any maximum of the density on a bond between two like atoms of a non-metal or metalloid to those atoms.", "The values leave out spin–orbit coupling.", "The remaining notes are on the crystal's structure and ground state.", "Where the moments lie on non-metals, the gap in r²SCAN can be far narrower than a hybrid functional's.", "With spin–orbit coupling a gap in r²SCAN is usually too narrow, so it needn't be nearer the real one than the gap without.", "r²SCAN can choose the wrong magnetic order, or give one to a crystal that really has none."], "caution": "The crystal's structure or ground state is in some doubt; see the notes after the results.", "values": {"mean_charges_e": {"K": 0.91, "Th": 3.02, "F": -0.69}, "charges_of_unlike_sites_e": {"F1": -0.79, "F2": -0.78, "F3": -0.79, "F4": -0.45}, "mean_basin_volumes_Å3": {"K": 18.5, "Th": 16.2, "F": 14.5}}, "structure": {"cell": {"a": 14.006, "b": 6.775, "c": 8.153, "beta": 126.89}, "sites": [["K", "8f", 0.1637, 0.0233, 0.2282], ["Th", "4e", 0, 0.5098, 0.25], ["F", "4e", 0, 0.8427, 0.25], ["F", "8f", 0.0952, 0.3922, 0.1033], ["F", "8f", 0.1214, 0.264, 0.4535], ["F", "8f", 0.2097, 0.3581, 0.8994]], "relaxed_in": "r²SCAN", "starting_structure": "a guess, made by putting other elements into another crystal's structure, and relaxing or resizing it with learned potentials"}, "ground_state": {"method": "r²SCAN", "program": "our DFT code", "energy_above_hull_meV_per_atom": 28, "magnetic_order": "ferromagnetic", "kind_of_order_is_decided_in_this_method": false}, "notes_on_the_results": {"notes": ["The remaining notes are on the crystal's structure and ground state.", "The magnetic order is undecided, since the lowest states are too close to rank with confidence.", "The gap depends on the order: in r²SCAN and on the same k-points, another state, with opposed spins and no net moment, has a gap that is 0.09 eV wider."]}, "run_times": {"this_property": ["Our DFT code, r²SCAN single point with Bader charges (20 atoms, 135 k-points, spin-polarised): 51 s on 16 vCPUs (Intel Xeon)."]}}